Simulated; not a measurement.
{"material": "Pmn2₁ WTe₂(001) on P6₃mc InN(0001)A", "family": "metals on semiconductors and insulators", "design": {"substrate": "InN", "film": "WTe2", "fit": 1}, "method": "One abrupt interface between two stoichiometric slabs in vacuum, at 0 K, with the film strained to the substrate. Indices are on the axes of each space group's standard setting. Each crystal was relaxed beforehand in r²SCAN+rVV10 in VASP. The learned potential PET-MAD ranked its faces and endings, and with D3 chose the arrangement, and but for magnetic metals and some other magnets set the film's thinning and inner displacements and each slab's far face, which DFT holds as they are. r²SCAN+rVV10 in our DFT code (PAW, 480 eV, dipole correction) relaxed up to 6 Å on each side of the interface, and the same atoms of each slab alone, for up to three pairs of endings. The values are those of the pair with the highest work of separation less the cost of its two cuts, which is the potential's less what the bare slabs gain in DFT. Band edges are those of the unstrained bulk crystals in HSE06, plus any spin–orbit shift from r²SCAN in VASP, lined up by the atoms' potentials in each slab's middle, and followed to the interface along any field there.", "check_against_measurements": {"summary": "The barriers were compared with published measurements on 249 pairs, whatever face was measured and with a pair's two barriers related by its measured gap, and were 0.45 eV off for electrons and 0.53 for holes (root mean square), with the largest misses on wide gaps. Their differences between two substrates under one metal beat predicting none, though for electrons only narrowly without the gaps of over 5 eV, but those between two metals on one substrate didn't: they were 0.44 eV off against 0.38, though 70% of those measured at 0.2 eV or more had the right sign. The works were compared with those of 62 pairs, mostly from liquid drops on ceramics or glass and then raised by 28% (the median by which the solid metals' calculated surface energies exceed their liquids' measured surface tensions), and were 0.76 J/m² too high on average, most of all on nitrides, SiC and diamond, and their differences were worse than predicting none (1.04 against 0.54 J/m²). The dipole is unchecked. Where two metals' barriers were calculated to differ by 0.65 eV or more, the measured difference was typically a third of that, so a ranking of metals is the calculation's, and may not hold in real contacts. The 25 electron barriers that were calculated at 0.6 eV or less, with 1.5 eV or more for holes, were 0.5 eV too low on average. About a fifth of the library was added after this comparison: most of its magnets, ordered alloys and semimetals, every crystal of over 24 atoms, and those with Pr, Nd or a noble gas. Eleven electron barriers with those metals, seven of them Cr's, were then 0.77 eV off, or 0.43 without Cr on BN, which was 2.2 eV too low. Three more were stopped unfinished.", "properties": {"electron barrier": {"bar": "missed, with an error in a change of substrate of 0.63 eV, against a bar of 0.40 and 1.31 for predicting no change", "least_change_taken_as_resolved": "0.65 eV"}, "hole barrier": {"bar": "missed, with an error in a change of substrate of 0.80 eV, against a bar of 0.40 and 1.71 for predicting no change", "least_change_taken_as_resolved": "0.8 eV"}}, "failed": {"a barrier's change between two metals on one substrate": "an error of 0.44 eV, against a bar of 0.40 and 0.38 for predicting no change", "work of separation": "an error in a change of 1.04 J/m², against a bar of 0.45 and 0.54 for predicting no change"}}, "known_limit": "Against measurements of liquid metals on crystals with a gap, this method's works of separation did worse than predicting no change. They are those of ideal, clean faces, and can be many times the measured ones, above all on diamond, SiC and nitrides.", "warnings": ["Nothing tests how far the two crystals would react in time, or whether this interface could be grown. Other faces, endings or oxygen contents can give very different values."], "caution": "Some of these results are doubtful; see the notes after them.", "substrate": {"formula": "InN", "space_group": "P6_3mc", "lattice_lengths_A": [3.54, 3.54, 5.723], "face": "(0001)A", "cells_in_the_ending": 4, "outer_planes_before_relaxing": "N, In₄ at 2.2 Å, N₄ at 2.9 Å", "on_the_relaxed_bare_face": "each element's outermost atom lies at a depth of 0.0 Å for N and 1.2 Å for In", "hse06_gap_eV": 0.68, "r2scan_rvv10_gap_without_spin_orbit_coupling_eV": 0.04, "spin_orbit_coupling_included": true, "bare_ionisation_energy_eV": 5.89, "bare_electron_affinity_eV": 5.21}, "film": {"formula": "WTe2", "space_group": "Pmn2_1", "lattice_lengths_A": [3.497, 6.279, 14.387], "face": "(001)", "cells_in_the_ending": 1, "outer_planes_before_relaxing": "Te, Te at 0.6 Å, W₂ at 2.1 Å", "on_the_relaxed_bare_face": "each element's outermost atom lies at a depth of 0.0 Å for Te and 2.0 Å for W", "note": "The lattice lengths are the unstrained crystal's, and the bare levels the strained film's.", "bare_work_function_eV": 4.69}, "fit": "2 cells of WTe₂(001) on 4 of InN(0001)A, with [110] along [11-20], in 43.4 Å² and 88 atoms; the film is strained by +1.2% and −2.3% in the plane and +0.7% along its normal", "values": {"electron_barrier_eV": -0.77, "hole_barrier_eV": 1.45, "work_of_separation_J_per_m2": 1.19, "shortest_distance_across_A": 2.02, "interface_dipole_eV": 0.26}, "standard_errors": {"electron_barrier_eV": 0.77, "hole_barrier_eV": 0.77, "interface_dipole_eV": 0.77}, "definitions": {"electron_barrier_eV": "The substrate's conduction edge less the Fermi level.", "hole_barrier_eV": "The Fermi level less the substrate's valence edge.", "work_of_separation_J_per_m2": "The energy to part the interface into two relaxed slabs, with the film still strained.", "shortest_distance_across_A": "The shortest distance between an atom of the substrate and one of the film.", "interface_dipole_eV": "How far joining raises the film's levels against the substrate's, from where a common vacuum level puts them.", "standard_errors": "Rough allowances for tied endings, a field in a slab, charge in r²SCAN's bands or a semimetal's gap on the k-mesh. They aren't statistical, and leave out the method's own error."}, "search": ["the learned potential PET-MAD, with D3's dispersion, relaxed 32 placings of 2 pairs of endings, and has a work of separation of 1.30 J/m² for this one", "InN(0001)A is made neutral by a partly filled outer plane, and ends, before relaxing and in 4 cells of its face, in N, In₄ at 2.2 Å, N₄ at 2.9 Å", "WTe₂ ends, before relaxing and in one cell of its face, in Te, Te at 0.6 Å, W₂ at 2.1 Å"], "other_endings": ["in the same DFT with InN ending in In₃, N₄ at 0.7 Å, In₄ at 2.9 Å, which ranks 0.82 J/m² behind: electron barrier −0.04 eV, hole barrier 0.72 eV, dipole +0.96 eV and work of separation 0.66 J/m², with a bare ionisation energy of 4.46 eV for InN and Te–In nearest across (its joined cell's furthest atom, of In, moved 0.41 Å; less sure, for charge in r²SCAN's own bands, a negative barrier and states deep in a bare slab's gap)"], "bonding": "shortest distance across 2.02 Å (Te–N, the film's atom first); contacts within 1.17 times their covalent radii and 0.7 Å of both atoms' shortest: Te–N 2.3 per nm² at 2.02 Å", "structure": {"cell_A": [[7.081, 0.0, 0.0], [-3.54, 6.132, 0.0], [0.0, 0.0, 48.0]], "symbols": "N N N In In In In N N N N In In In In N N N N In In In In N N N N In In In In N N N N In In In In N N N N In In In In N N N N In In In In N N N N In In In In N Te Te W W Te Te Te Te W W Te Te Te Te W W Te Te Te Te W W Te Te", "substrate_atoms": 64, "positions_from_the_learned_potential_A": [[1.8, 5.08, 6.74], [3.54, 2.08, 6.73], [-1.8, 5.09, 6.74], [5.12, 0.9, 7.35], [3.54, 4.08, 7.32], [1.97, 0.91, 7.35], [-0.0, 4.3, 7.35], [5.32, 1.03, 9.51], [3.54, 4.09, 9.54], [1.76, 1.03, 9.51], [0.0, 4.07, 9.51], [1.79, 5.1, 10.19], [3.54, 2.06, 10.19], [-1.79, 5.1, 10.19], [0.0, 2.04, 10.21], [1.77, 5.11, 12.36], [3.54, 2.04, 12.36], [-1.77, 5.11, 12.36], [-0.0, 2.04, 12.36], [5.31, 1.02, 13.05], [3.54, 4.09, 13.05], [1.77, 1.02, 13.05], [-0.0, 4.09, 13.05], [5.31, 1.02, 15.22], [3.54, 4.09, 15.22], [1.77, 1.02, 15.22], [-0.0, 4.09, 15.22], [1.77, 5.11, 15.91], [3.54, 2.04, 15.91], [-1.77, 5.11, 15.91], [-0.0, 2.04, 15.91], [1.77, 5.11, 18.08], [3.54, 2.04, 18.08], [-1.77, 5.11, 18.08], [-0.0, 2.04, 18.08], [5.31, 1.02, 18.77], [3.54, 4.09, 18.77], [1.77, 1.02, 18.77], [-0.0, 4.09, 18.77], [5.31, 1.02, 20.94], [3.54, 4.09, 20.94], [1.77, 1.02, 20.94], [-0.0, 4.09, 20.94], [1.77, 5.11, 21.63], [3.54, 2.04, 21.63], [-1.77, 5.11, 21.63], [-0.0, 2.04, 21.63], [1.77, 5.11, 23.8], [3.51, 2.02, 23.82], [-1.77, 5.15, 23.81], [0.03, 2.03, 23.82], [5.31, 1.04, 24.42], [3.56, 4.08, 24.4], [1.77, 1.02, 24.62], [-0.02, 4.08, 24.42], [5.32, 1.01, 26.59], [3.54, 4.1, 26.56], [1.77, 1.02, 26.89], [-0.0, 4.08, 26.59], [1.77, 5.1, 27.02], [3.65, 2.11, 27.4], [-1.78, 5.0, 27.43], [-0.11, 2.09, 27.47], [5.29, 3.1, 28.71], [4.0, 4.44, 41.27], [2.26, 1.39, 40.66], [4.38, 2.62, 39.28], [-1.71, 5.23, 39.06], [2.19, 3.39, 37.7], [-1.33, 3.41, 37.08], [3.65, 2.26, 33.91], [-1.72, 5.35, 33.41], [3.15, 4.23, 32.03], [2.1, 1.56, 31.86], [-1.76, 3.15, 30.72], [1.84, 3.31, 29.84], [5.77, 1.38, 41.27], [0.49, 4.46, 40.66], [2.61, 5.68, 39.28], [0.06, 2.17, 39.06], [3.96, 0.32, 37.7], [0.44, 0.34, 37.08], [1.74, 5.18, 34.14], [0.01, 2.1, 33.55], [5.05, 0.75, 32.09], [0.43, 4.3, 31.93], [0.06, 0.26, 30.39], [3.48, 0.09, 30.03]], "relaxed_positions_A": [[1.8, 5.08, 6.74], [3.54, 2.08, 6.73], [-1.8, 5.09, 6.74], [5.12, 0.9, 7.35], [3.54, 4.08, 7.32], [1.97, 0.91, 7.35], [-0.0, 4.3, 7.35], [5.32, 1.03, 9.51], [3.54, 4.09, 9.54], [1.76, 1.03, 9.51], [0.0, 4.07, 9.51], [1.79, 5.1, 10.19], [3.54, 2.06, 10.19], [-1.79, 5.1, 10.19], [0.0, 2.04, 10.21], [1.77, 5.11, 12.36], [3.54, 2.04, 12.36], [-1.77, 5.11, 12.36], [0.0, 2.04, 12.36], [5.31, 1.02, 13.05], [3.54, 4.09, 13.05], [1.77, 1.02, 13.05], [0.0, 4.09, 13.05], [5.31, 1.02, 15.22], [3.54, 4.09, 15.22], [1.77, 1.02, 15.22], [0.0, 4.09, 15.22], [1.77, 5.11, 15.91], [3.54, 2.04, 15.91], [-1.77, 5.11, 15.91], [0.0, 2.04, 15.91], [1.77, 5.11, 18.08], [3.54, 2.04, 18.08], [-1.77, 5.11, 18.08], [0.0, 2.04, 18.08], [5.31, 1.02, 18.77], [3.54, 4.09, 18.77], [1.77, 1.02, 18.77], [0.0, 4.09, 18.77], [5.31, 1.02, 20.94], [3.54, 4.09, 20.94], [1.77, 1.02, 20.94], [0.0, 4.09, 20.94], [1.77, 5.11, 21.63], [3.54, 2.04, 21.63], [-1.77, 5.11, 21.63], [0.0, 2.04, 21.63], [1.76, 5.1, 23.8], [3.5, 2.02, 23.82], [-1.78, 5.14, 23.81], [0.02, 2.02, 23.82], [5.3, 1.03, 24.43], [3.54, 4.08, 24.42], [1.76, 1.02, 24.63], [-0.03, 4.07, 24.44], [5.3, 0.99, 26.59], [3.52, 4.09, 26.57], [1.75, 1.01, 26.91], [-0.02, 4.07, 26.6], [1.75, 5.09, 27.07], [3.63, 2.1, 27.41], [-1.8, 4.99, 27.45], [-0.13, 2.08, 27.47], [5.26, 3.07, 28.74], [4.22, 4.56, 41.34], [2.48, 1.51, 40.73], [4.6, 2.74, 39.36], [-1.49, 5.35, 39.14], [2.41, 3.51, 37.77], [-1.11, 3.53, 37.15], [3.65, 2.22, 33.97], [-1.74, 5.33, 33.42], [3.14, 4.17, 32.08], [2.16, 1.58, 31.86], [-1.74, 3.14, 30.76], [1.83, 3.34, 29.86], [5.99, 1.49, 41.34], [0.71, 4.57, 40.73], [2.83, 5.8, 39.36], [0.28, 2.28, 39.14], [4.18, 0.44, 37.77], [0.66, 0.46, 37.15], [1.76, 5.15, 34.18], [0.03, 2.09, 33.53], [5.06, 0.73, 32.12], [0.45, 4.35, 31.94], [0.09, 0.24, 30.44], [3.52, 0.1, 30.03]], "largest_force_eV_per_A": 0.046}, "notes_on_the_results": {"warnings": ["Alone, the slab of InN has states deep in its gap, as a face that isn't fully reconstructed does. Its bare levels, the dipole and the work may therefore be far from a real surface's, and so may the line-up where the crystals hardly bond.", "r²SCAN all but closes InN's gap, so its edges are less sure.", "The Fermi level has reached r²SCAN's own conduction band, whose carriers hold it back, so the barriers are less sure. The edges are read just behind the relaxed atoms.", "A negative barrier's size isn't reliable, since the edges were corrected after the charge had settled, and the k-mesh misses the band's extremum. It means that there is little or no barrier, and that the other is about the gap.", "WTe₂ has few states at its Fermi level, which its faces, strain or doping can therefore move, and it's calculated without spin–orbit coupling.", "The joined cell has rearranged, moving an atom of N in InN by 2.2 Å, and another search could end elsewhere.", "Alone, the slab of InN has rearranged, moving an atom of N by 2.2 Å, much as in the joined cell. Its bare levels are that slab's, and the work is measured against it."]}, "run_times": ["structure search with the learned potential PET-MAD and D3 (88 atoms): 168 s on 16 vCPUs (Intel Xeon).", "r²SCAN+rVV10 potentials and edges of a bulk crystal in our DFT code (4 atoms): 4 s on 16 vCPUs (AMD EPYC).", "HSE06 band edges of a bulk crystal in our DFT code (4 atoms): 6 s on 16 vCPUs (AMD EPYC).", "r²SCAN+rVV10 relaxation of a slab in our DFT code, 5 runs (24 to 88 atoms): 71 to 549 s each on 16 vCPUs (AMD EPYC, Intel Xeon).", "r²SCAN+rVV10 single point of a slab in our DFT code, 4 runs (64 to 88 atoms): 116 to 747 s each on 60 vCPUs (AMD EPYC).", "r²SCAN+rVV10 single point of a slab in our DFT code (24 atoms): 55 s on 16 vCPUs (AMD EPYC)."]}